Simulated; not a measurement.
{"material": "P-4m2 AlInAs₂(100) [zincblende (110)] on P2/c ScNbO₄(110)", "family": "junctions of semiconductors and insulators", "design": {"substrate": "ScNbO4", "film": "AlInAs2", "fit": 1}, "method": "One abrupt interface between two stoichiometric slabs in vacuum, at 0 K, with the film strained to the substrate. Indices are on the axes of each space group's standard setting. Each crystal was relaxed beforehand in r²SCAN+rVV10 in VASP. The learned potential PET-MAD ranked its faces and endings, and with D3 chose the arrangement, and but for magnetic metals and some other magnets set the film's thinning and inner displacements and each slab's far face, which DFT holds as they are. r²SCAN+rVV10 in our DFT code (PAW, 480 eV, dipole correction) relaxed up to 6 Å on each side of the interface, and the same atoms of each slab alone, for up to three pairs of endings. The values are those of the pair with the highest work of separation less the cost of its two cuts, which is the potential's less what the bare slabs gain in DFT. Band edges are those of the unstrained bulk crystals in HSE06, plus any spin–orbit shift from r²SCAN in VASP, lined up by the atoms' potentials in each slab's middle, and followed to the interface along any field there.", "check_against_measurements": {"summary": "The valence offsets were compared with published measurements on 103 pairs, whatever face was measured, and the conduction offsets on 40, many of them derived from measured gaps. They were 0.91 and 0.93 eV off (root mean square). Half of the valence offsets were within 0.38 eV, but 19 missed by over 1 eV, and the worst by 3.9 eV. Sorted afterwards, those with a face that is said to be made neutral by a partly filled plane, or with a warning of a field, did no better than predicting no change, and those with a gap of over 6 eV were about 1.2 eV off. The work and the dipole are unchecked. About a fifth of the library was added after this comparison: most of its magnets, ordered alloys and semimetals, every crystal of over 24 atoms, and those with Pr, Nd or a noble gas.", "properties": {"valence offset": {"bar": "missed, with a mean error in a change of 0.92 eV, against a bar of 0.35 and 1.76 for predicting no change", "least_change_taken_as_resolved": "0.95 eV"}, "conduction offset": {"bar": "missed, with a mean error in a change of 0.70 eV, against a bar of 0.35 and 1.42 for predicting no change", "least_change_taken_as_resolved": "0.95 eV"}}}, "warnings": ["Under this face, AlInAs₂'s ordered cell has planes with unlike shares of In and Al, where a random alloy's are alike. So its bare levels and the values belong to this ordering and ending, and needn't be the alloy's.", "AlInAs₂ is a small ordered cell, which stands for a crystal whose mixed atoms are usually disordered. Its gap and band edges may differ from a random one's by a few tenths of an eV.", "Nothing tests how far the two crystals would react in time, or whether this interface could be grown. Other faces, endings or oxygen contents can give very different values."], "caution": "Some of these results are doubtful; see the notes after them.", "substrate": {"formula": "ScNbO4", "space_group": "P2/c", "lattice_lengths_A": [4.818, 5.673, 5.089], "face": "(110)", "cells_in_the_ending": 1, "outer_planes_before_relaxing": "ScNbO₂, O₂ at 0.8 Å, O₂ at 2.0 Å, ScNbO₂ at 2.7 Å", "on_the_relaxed_bare_face": "each element's outermost atom lies at a depth of 0.0 Å for O, 0.6 Å for Sc and 0.7 Å for Nb", "hse06_gap_eV": 5.14, "r2scan_rvv10_gap_without_spin_orbit_coupling_eV": 4.0, "spin_orbit_coupling_included": true, "bare_ionisation_energy_eV": 8.0, "bare_electron_affinity_eV": 2.86}, "film": {"formula": "AlInAs2", "space_group": "P-4m2", "lattice_lengths_A": [4.14, 4.14, 5.898], "face": "(100)", "cells_in_the_ending": 1, "outer_planes_before_relaxing": "AlAs, InAs at 2.1 Å", "on_the_relaxed_bare_face": "each element's outermost atom lies at a depth of 0.0 Å for As, 0.7 Å for Al and 2.2 Å for In", "note": "The lattice lengths are the unstrained crystal's, and the bare levels the strained film's.", "hse06_gap_eV": 1.4, "r2scan_rvv10_gap_without_spin_orbit_coupling_eV": 1.22, "spin_orbit_coupling_included": true, "bare_ionisation_energy_eV": 5.5, "bare_electron_affinity_eV": 4.1}, "fit": "3 cells of AlInAs₂(100) on 2 of ScNbO₄(110), with [01-1] along [1-10], in 75.7 Å² and 192 atoms; the film is strained by +3.3% and +0.1% in the plane and −1.2% along its normal", "values": {"valence_offset_eV": 3.36, "conduction_offset_eV": -0.38, "work_of_separation_J_per_m2": 1.02, "shortest_distance_across_A": 1.79, "interface_dipole_eV": 0.86, "alignment": "straddling (type I), with the lower conduction edge in AlInAs₂ and the higher valence edge in AlInAs₂"}, "standard_errors": {}, "definitions": {"valence_offset_eV": "The film's valence edge less the substrate's.", "conduction_offset_eV": "The film's conduction edge less the substrate's.", "work_of_separation_J_per_m2": "The energy to part the interface into two relaxed slabs, with the film still strained.", "shortest_distance_across_A": "The shortest distance between an atom of the substrate and one of the film.", "interface_dipole_eV": "How far joining raises the film's levels against the substrate's, from where a common vacuum level puts them."}, "search": ["the learned potential PET-MAD, with D3's dispersion, relaxed 32 placings of 2 pairs of endings, and has a work of separation of 0.94 J/m² for this one", "ScNbO₄ ends, before relaxing and in one cell of its face, in ScNbO₂, O₂ at 0.8 Å, O₂ at 2.0 Å, ScNbO₂ at 2.7 Å", "AlInAs₂ ends, before relaxing and in one cell of its face, in AlAs, InAs at 2.1 Å", "AlInAs₂'s indices are on its ordered cell's axes, and its (100) is the (110) face of its parent zincblende"], "other_endings": ["in the same DFT with AlInAs₂ ending in InAs, AlAs at 2.1 Å, which ranks 0.52 J/m² behind: valence offset +3.07 eV, conduction offset −0.67 eV, dipole +0.43 eV and work of separation 0.50 J/m², with a bare ionisation energy of 5.37 eV for AlInAs₂ and In–O nearest across (its joined cell's furthest atom, of O, moved 0.65 Å)"], "bonding": "shortest distance across 1.79 Å (Al–O, the film's atom first); contacts within 1.17 times their covalent radii and 0.7 Å of both atoms' shortest: Al–O 4.0 per nm² at 1.79–1.81 Å, As–Nb 2.6 per nm² at 2.72–3.20 Å, As–Sc 2.6 per nm² at 2.82–2.87 Å", "structure": {"cell_A": [[-0.096, 7.442, 0.0], [-10.178, 0.0, 0.0], [0.0, 0.0, 56.0]], "symbols": "O O Sc Nb O O O O Nb Sc O O O O Sc Nb O O O O Nb Sc O O O O Sc Nb O O O O Nb Sc O O O O Sc Nb O O O O Nb Sc O O O O Sc Nb O O O O Nb Sc O O O O Sc Nb O O O O Nb Sc O O O O Sc Nb O O O O Nb Sc O O O O Sc Nb O O O O Nb Sc O O O O Sc Nb O O O O Nb Sc O O O O Sc Nb O O O O Nb Sc O O In As Al As In As Al As In As Al As In As Al As In As Al As In As Al As In As Al As In As Al As In As Al As In As Al As In As Al As In As Al As In As Al As In As Al As In As Al As In As Al As In As Al As In As Al As", "substrate_atoms": 120, "positions_from_the_learned_potential_A": [[-0.77, 4.29, 6.87], [-1.26, 0.84, 6.81], [-1.01, 6.29, 7.45], [-1.27, 2.58, 7.54], [-2.99, 2.98, 7.94], [-4.33, 6.88, 8.04], [-0.38, 2.3, 9.18], [-1.99, 5.98, 9.18], [-3.66, 6.91, 9.76], [-3.69, 3.16, 9.81], [-2.83, 1.18, 10.01], [-4.59, 4.99, 10.04], [-0.2, 7.29, 10.83], [-1.94, 3.67, 10.88], [-1.11, 1.62, 11.1], [-1.12, 5.34, 11.11], [-2.72, 6.35, 11.62], [-4.48, 2.64, 11.74], [-0.35, 5.28, 12.82], [-2.07, 1.58, 12.92], [-3.67, 2.6, 13.43], [-3.72, 6.32, 13.44], [-2.9, 4.3, 13.66], [-4.61, 0.67, 13.69], [-0.19, 2.95, 14.53], [-2.0, 6.76, 14.56], [-1.18, 4.74, 14.78], [-1.13, 1.01, 14.78], [-2.73, 2.04, 15.3], [-4.54, 5.78, 15.39], [-0.35, 0.96, 16.49], [-2.16, 4.7, 16.59], [-3.77, 5.72, 17.1], [-3.72, 2.0, 17.11], [-3.0, 7.42, 17.33], [-4.71, 3.79, 17.36], [-0.29, 6.06, 18.2], [-2.0, 2.43, 18.23], [-1.18, 0.42, 18.45], [-1.22, 4.13, 18.45], [-2.83, 5.16, 18.97], [-4.54, 1.45, 19.06], [-0.47, 4.07, 20.18], [-2.12, 0.41, 20.32], [-3.79, 1.35, 20.77], [-3.84, 5.07, 20.76], [-3.0, 3.04, 21.02], [-4.8, 6.87, 21.06], [-0.13, 1.8, 22.09], [-2.18, 5.48, 21.95], [-1.27, 3.54, 22.12], [-1.3, 7.13, 22.12], [-2.82, 0.64, 22.72], [-4.74, 4.4, 22.8], [-0.46, 7.26, 23.74], [-2.38, 3.13, 23.82], [-3.91, 3.89, 24.36], [-3.56, 0.25, 24.5], [-3.01, 5.55, 24.88], [-4.51, 2.06, 25.17], [-5.86, 4.29, 6.87], [-6.35, 0.84, 6.81], [-6.1, 6.29, 7.45], [-6.36, 2.58, 7.54], [-8.08, 2.98, 7.94], [-9.42, 6.88, 8.04], [-5.47, 2.3, 9.18], [-7.08, 5.98, 9.18], [-8.75, 6.91, 9.76], [-8.78, 3.16, 9.81], [-7.92, 1.18, 10.01], [-9.68, 4.99, 10.04], [-5.28, 7.29, 10.83], [-7.03, 3.67, 10.88], [-6.2, 1.62, 11.1], [-6.21, 5.34, 11.11], [-7.81, 6.35, 11.62], [-9.57, 2.64, 11.74], [-5.44, 5.28, 12.82], [-7.16, 1.58, 12.92], [-8.76, 2.6, 13.43], [-8.81, 6.32, 13.44], [-7.99, 4.3, 13.66], [-9.7, 0.67, 13.69], [-5.28, 2.95, 14.53], [-7.09, 6.76, 14.56], [-6.26, 4.74, 14.78], [-6.22, 1.01, 14.78], [-7.82, 2.04, 15.3], [-9.63, 5.78, 15.39], [-5.44, 0.96, 16.49], [-7.25, 4.7, 16.59], [-8.86, 5.72, 17.1], [-8.81, 2.0, 17.11], [-8.08, 7.42, 17.33], [-9.8, 3.79, 17.36], [-5.37, 6.06, 18.2], [-7.09, 2.43, 18.23], [-6.26, 0.42, 18.45], [-6.31, 4.13, 18.45], [-7.92, 5.16, 18.97], [-9.63, 1.45, 19.06], [-5.56, 4.07, 20.19], [-7.24, 0.4, 20.28], [-8.81, 1.38, 20.72], [-8.92, 5.17, 20.72], [-8.14, 3.13, 20.96], [-9.91, 6.98, 20.94], [-5.37, 1.72, 21.91], [-7.24, 5.59, 21.98], [-6.44, 3.51, 22.05], [-6.35, 7.25, 22.27], [-7.86, 0.86, 22.71], [-9.85, 4.85, 22.58], [-5.46, 7.07, 23.85], [-7.43, 3.54, 23.83], [-8.93, 4.53, 24.2], [-9.33, 1.39, 24.0], [-8.77, 5.94, 25.43], [-10.07, 3.2, 24.68], [-6.0, 6.38, 48.54], [-1.67, 3.77, 49.19], [-2.36, 4.77, 47.05], [-4.83, 4.64, 47.0], [-5.75, 6.03, 44.92], [-1.58, 3.64, 44.96], [-2.35, 4.77, 42.9], [-4.83, 4.64, 42.9], [-5.75, 6.02, 40.86], [-1.56, 3.61, 40.85], [-2.35, 4.77, 38.81], [-4.83, 4.64, 38.81], [-5.75, 6.02, 36.76], [-1.56, 3.61, 36.76], [-2.35, 4.77, 34.72], [-4.83, 4.64, 34.72], [-5.75, 6.02, 32.67], [-1.56, 3.61, 32.67], [-2.31, 4.78, 30.58], [-4.81, 4.62, 30.65], [-5.87, 6.07, 28.71], [-1.55, 3.78, 28.43], [-2.65, 5.37, 26.7], [-5.09, 4.62, 26.68], [-2.54, 1.42, 48.54], [-8.49, 6.25, 49.19], [-9.18, 7.25, 47.05], [-1.47, 7.12, 47.0], [-2.3, 1.07, 44.92], [-8.39, 6.12, 44.96], [-9.17, 7.25, 42.9], [-1.47, 7.12, 42.9], [-2.3, 1.05, 40.86], [-8.38, 6.09, 40.85], [-9.17, 7.25, 38.81], [-1.47, 7.12, 38.81], [-2.3, 1.05, 36.76], [-8.38, 6.09, 36.76], [-9.17, 7.25, 34.72], [-1.47, 7.12, 34.72], [-2.3, 1.05, 32.67], [-8.38, 6.09, 32.67], [-9.2, 7.22, 30.67], [-1.48, 7.15, 30.65], [-2.26, 1.25, 28.68], [-8.46, 5.88, 28.77], [-9.22, 7.01, 26.77], [-1.43, 0.09, 26.55], [-9.36, 3.9, 48.54], [-5.03, 1.29, 49.19], [-5.72, 2.29, 47.05], [-8.2, 2.15, 47.0], [-9.12, 3.55, 44.92], [-4.94, 1.16, 44.96], [-5.71, 2.29, 42.9], [-8.19, 2.16, 42.9], [-9.11, 3.54, 40.86], [-4.93, 1.13, 40.85], [-5.71, 2.29, 38.81], [-8.19, 2.16, 38.81], [-9.11, 3.54, 36.76], [-4.93, 1.13, 36.76], [-5.71, 2.29, 34.72], [-8.19, 2.16, 34.72], [-9.11, 3.54, 32.67], [-4.93, 1.13, 32.67], [-5.75, 2.29, 30.64], [-8.23, 2.12, 30.61], [-9.1, 3.3, 28.38], [-4.87, 1.1, 28.68], [-5.59, 2.24, 26.64], [-8.01, 1.75, 26.46]], "relaxed_positions_A": [[-0.77, 4.29, 6.87], [-1.26, 0.84, 6.81], [-1.01, 6.29, 7.45], [-1.27, 2.58, 7.54], [-2.99, 2.98, 7.94], [-4.33, 6.88, 8.04], [-0.38, 2.3, 9.18], [-1.99, 5.98, 9.18], [-3.66, 6.91, 9.76], [-3.69, 3.16, 9.81], [-2.83, 1.18, 10.01], [-4.59, 4.99, 10.04], [-0.2, 7.29, 10.83], [-1.94, 3.67, 10.88], [-1.11, 1.62, 11.1], [-1.12, 5.34, 11.11], [-2.72, 6.35, 11.62], [-4.48, 2.64, 11.74], [-0.35, 5.28, 12.82], [-2.07, 1.58, 12.92], [-3.67, 2.6, 13.43], [-3.72, 6.32, 13.44], [-2.9, 4.3, 13.66], [-4.61, 0.67, 13.69], [-0.19, 2.95, 14.53], [-2.0, 6.76, 14.56], [-1.18, 4.74, 14.78], [-1.13, 1.01, 14.78], [-2.73, 2.04, 15.3], [-4.54, 5.78, 15.39], [-0.35, 0.96, 16.49], [-2.16, 4.7, 16.59], [-3.77, 5.72, 17.1], [-3.72, 2.0, 17.11], [-3.0, 7.42, 17.33], [-4.71, 3.79, 17.36], [-0.29, 6.06, 18.2], [-2.0, 2.43, 18.23], [-1.18, 0.42, 18.45], [-1.22, 4.13, 18.45], [-2.83, 5.16, 18.97], [-4.54, 1.45, 19.06], [-0.49, 4.08, 20.18], [-2.12, 0.34, 20.26], [-3.76, 1.35, 20.78], [-3.84, 5.06, 20.79], [-2.98, 3.03, 21.05], [-4.83, 6.87, 21.0], [-0.19, 1.78, 21.98], [-2.21, 5.41, 22.01], [-1.32, 3.5, 22.33], [-1.31, 7.07, 22.09], [-2.86, 0.55, 22.56], [-4.79, 4.54, 22.8], [-0.57, 7.35, 23.75], [-2.89, 2.74, 23.79], [-4.07, 4.02, 24.44], [-3.71, 0.92, 24.36], [-2.66, 5.06, 25.06], [-4.95, 2.34, 25.22], [-5.86, 4.29, 6.87], [-6.35, 0.84, 6.81], [-6.1, 6.29, 7.45], [-6.36, 2.58, 7.54], [-8.08, 2.98, 7.94], [-9.42, 6.88, 8.04], [-5.47, 2.3, 9.18], [-7.08, 5.98, 9.18], [-8.75, 6.91, 9.76], [-8.78, 3.16, 9.81], [-7.92, 1.18, 10.01], [-9.68, 4.99, 10.04], [-5.28, 7.29, 10.83], [-7.03, 3.67, 10.88], [-6.2, 1.62, 11.1], [-6.21, 5.34, 11.11], [-7.81, 6.35, 11.62], [-9.57, 2.64, 11.74], [-5.44, 5.28, 12.82], [-7.16, 1.58, 12.92], [-8.76, 2.6, 13.43], [-8.81, 6.32, 13.44], [-7.99, 4.3, 13.66], [-9.7, 0.67, 13.69], [-5.28, 2.95, 14.53], [-7.09, 6.76, 14.56], [-6.26, 4.74, 14.78], [-6.22, 1.01, 14.78], [-7.82, 2.04, 15.3], [-9.63, 5.78, 15.39], [-5.44, 0.96, 16.49], [-7.25, 4.7, 16.59], [-8.86, 5.72, 17.1], [-8.81, 2.0, 17.11], [-8.08, 7.42, 17.33], [-9.8, 3.79, 17.36], [-5.37, 6.06, 18.2], [-7.09, 2.43, 18.23], [-6.26, 0.42, 18.45], [-6.31, 4.13, 18.45], [-7.92, 5.16, 18.97], [-9.63, 1.45, 19.06], [-5.56, 4.06, 20.18], [-7.23, 0.42, 20.26], [-8.81, 1.38, 20.72], [-8.94, 5.15, 20.74], [-8.15, 3.14, 20.97], [-9.91, 6.96, 20.91], [-5.36, 1.77, 21.9], [-7.22, 5.6, 21.91], [-6.46, 3.56, 22.08], [-6.35, 7.27, 22.22], [-7.9, 0.86, 22.67], [-9.87, 4.97, 22.66], [-5.43, 7.23, 23.79], [-7.66, 3.62, 23.77], [-9.18, 4.47, 24.34], [-9.42, 1.44, 23.88], [-9.18, 5.95, 25.51], [-10.53, 3.15, 24.23], [-6.41, 6.68, 48.58], [-2.09, 4.06, 49.23], [-2.78, 5.06, 47.09], [-5.25, 4.93, 47.05], [-6.17, 6.32, 44.96], [-1.99, 3.93, 45.0], [-2.77, 5.06, 42.94], [-5.24, 4.93, 42.94], [-6.17, 6.31, 40.9], [-1.98, 3.9, 40.9], [-2.77, 5.06, 38.85], [-5.24, 4.93, 38.85], [-6.17, 6.31, 36.81], [-1.98, 3.9, 36.81], [-2.77, 5.06, 34.76], [-5.24, 4.93, 34.76], [-6.17, 6.31, 32.72], [-1.98, 3.9, 32.72], [-2.74, 5.08, 30.66], [-5.24, 4.94, 30.65], [-6.22, 6.38, 28.67], [-1.96, 3.99, 28.56], [-2.95, 5.46, 26.8], [-5.46, 5.06, 26.53], [-2.96, 1.71, 48.58], [-8.91, 6.55, 49.23], [-9.59, 7.54, 47.09], [-1.89, 7.41, 47.05], [-2.71, 1.36, 44.96], [-8.81, 6.41, 45.0], [-9.58, 7.54, 42.94], [-1.88, 7.41, 42.94], [-2.71, 1.35, 40.9], [-8.8, 6.38, 40.9], [-9.58, 7.54, 38.85], [-1.88, 7.41, 38.85], [-2.71, 1.35, 36.81], [-8.8, 6.38, 36.81], [-9.58, 7.54, 34.76], [-1.88, 7.41, 34.76], [-2.71, 1.35, 32.72], [-8.8, 6.38, 32.72], [-9.62, 7.51, 30.7], [-1.9, 7.45, 30.66], [-2.71, 1.46, 28.64], [-8.84, 6.23, 28.75], [-9.7, 7.2, 26.69], [-1.92, 0.26, 26.49], [-9.77, 4.19, 48.58], [-5.45, 1.58, 49.23], [-6.14, 2.58, 47.09], [-8.61, 2.45, 47.05], [-9.53, 3.84, 44.96], [-5.35, 1.45, 45.0], [-6.13, 2.58, 42.94], [-8.6, 2.45, 42.94], [-9.53, 3.83, 40.9], [-5.34, 1.42, 40.9], [-6.13, 2.58, 38.85], [-8.6, 2.45, 38.85], [-9.53, 3.83, 36.81], [-5.34, 1.42, 36.81], [-6.13, 2.58, 34.76], [-8.6, 2.45, 34.76], [-9.53, 3.83, 32.72], [-5.34, 1.42, 32.72], [-6.14, 2.59, 30.68], [-8.63, 2.42, 30.65], [-9.51, 3.64, 28.49], [-5.32, 1.44, 28.67], [-6.03, 2.65, 26.64], [-8.49, 2.16, 26.44]], "largest_force_eV_per_A": 0.179}, "notes_on_the_results": {"warnings": ["The joined cell has rearranged, moving an atom of O in ScNbO₄ by 1.3 Å, and another search could end elsewhere."]}, "run_times": ["structure search with the learned potential PET-MAD and D3 (192 atoms): 454 s on 16 vCPUs (AMD EPYC).", "r²SCAN+rVV10 potentials and edges of a bulk crystal in our DFT code, 2 runs (4 to 12 atoms): 4 to 5 s each on 16 vCPUs (AMD EPYC).", "HSE06 band edges of a bulk crystal in our DFT code, 2 runs (4 to 12 atoms): 7 s each on 16 vCPUs (AMD EPYC).", "r²SCAN+rVV10 relaxation of a slab in our DFT code, 5 runs (72 to 192 atoms): 69 to 2,909 s each on 16 vCPUs (AMD EPYC, Intel Xeon).", "r²SCAN+rVV10 single point of a slab in our DFT code, 5 runs (72 to 192 atoms): 70 to 377 s each on 16 vCPUs (Intel Xeon)."]}